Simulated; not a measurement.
{"reaction": "Al(CH3)2Cl + CH3OH → Al(CH3O)(CH3)2 + HCl", "what": "Protolysis in the gas: the CH3O of CH3OH takes the place of Cl on Al, and that leaves with its H.", "about": "One reaction of two uncharged molecules in the gas. The first is a precursor for atomic layer or chemical vapour deposition, a fragment of one or the product of its earlier exchanges, and the other a co-reactant, etchant, by-product or radical that it may meet. Such reactions run where doses overlap, and are only analogues of those on a surface. The reaction was listed by rule, so the same pair may react faster in another way, and its molecules may never have been made. Each is taken as a monomer, though some, such as BH3 and many of Al's, dimerise. Formulas show which atoms are joined, and no multiple bonds.", "method": {"program": "PySCF 2.15.1, in Gaussian basis sets with density fitting. Elements beyond Kr have scalar-relativistic core potentials, and lighter ones no relativity.", "search": "The learned potential OrbMol-v2 searched each molecule's shapes, conformers and spins. It sought the path from random guesses with the bonds half made, and by drawing the free molecules together, and followed each saddle down on both sides. Isomers of one complex are taken to interconvert freely.", "structures": "The lowest few forms of each molecule and the lowest path's saddles were relaxed in ωB97X-D3(BJ), in def2-TZVP with def2-SVP on C and H. So were that path's intermediates, and the reactants' complex and the deepest one where the potential binds them by over 34 kJ/mol, in one whole spin. That functional also gave the harmonic vibrations (by finite differences), the dipoles, the Mayer bond orders and the Hirshfeld charges, whose free atoms are spherical, spin-restricted Hartree–Fock ones.", "energies": "Single points on those structures in def2-TZVPD, with no counterpoise correction. ωB97M-V is the main method, and each molecule has the spin that is lowest in it. Open shells are unrestricted, and so is a singlet saddle, pair's complex or molecule with a partly filled d shell, where ωB97X-D3(BJ) finds that lower. Those states were tested for stability only in that functional, from which the others start. The d⁰ molecules of Cr, Ru and Os were tested too, unless a doubt says otherwise, but are taken as open shells only where all four functionals prefer that by 8 kJ/mol or more, since exact exchange favours it. Other singlet molecules are restricted and untested. r²SCAN has no exact exchange, and usually puts barriers too low. Spin–orbit coupling is left out, but for the levels of free O, OH and halogen atoms, which are from separate first-order PBE0 runs in our DFT code.", "CCSD(T)": "On restricted Hartree–Fock orbitals with a frozen core, in def2-TZVPP, plus MP2's change on going to def2-QZVPP. It isn't extrapolated to a complete basis. Transition metals' outer s and p shells, and the d shells of Ga to Br and In to I, are correlated in these valence bases with no counterpoise correction, which overbinds their saddles and complexes (by up to 26 kJ/mol, or 39%, in a few tests in MP2).", "thermal_terms": "Ideal gases at 1 bar, of rigid rotors with unscaled harmonic vibrations, each in one conformer. The entropy of modes under about 100 cm⁻¹ is damped by Grimme's formula. All the methods share these terms.", "rates": "Transition-state theory from the free reactants over each saddle, with Eckart's tunnelling. That is in series with their meeting, as hard spheres 5 Å across, and with the products' parting, by detailed balance with such a meeting (or for a single product, with its falling apart at kT/h). They're forward rates, in the limit of high pressure, with any complex in a steady state. An error of 10 kJ/mol changes one eightfold at 300 °C. The shared entropies' error can be tenfold too, and isn't in the spread."}, "known_errors": ["Against measurements on small molecules, ωB97M-V missed three of our five marks. Its reaction enthalpies are off by 7 kJ/mol on average (8%) in 27 cases with no transition metal, which passed, and by 20 (24%) in 14 with one, which missed. Its 16 rates of abstraction are off threefold on average, which passed. Its 12 other rates are off twentyfold, and their changes between like cases by 106%, which missed. The worst are its only two of transition metals: Ti(NMe2)4 with NH3 is ten million times too slow, for no known reason, and Fe(CO)4 with H2, which changes spin, 20,000 times too fast. Its 20 activation energies are off by 7 kJ/mol (42%), which missed. In that order CCSD(T), which lacks that Ti case, is off by 6%, 16%, elevenfold, eightfold and 21%. Four more cases have no calculated rate. Nearly all the rates are of silanes and germanes, and none is of Mo, W, Ru, Rh or Ir, nor of an exchange between centres, a silylation, an addition to an oxo or a transfer of O.", "In 47 random cases with a rate, most of them small, a separate search from other random starts gave one over ten times higher in 1 (2%), by 300,000 times, and over ten times lower in 2.", "DFT refines only the potential's lowest saddle for a stage, unless that fails. "], "molecules": {"Al(CH3)2Cl": {"spin": "singlet", "reacting_bonds": ["Al–Cl 2.11 Å, order 1.14"], "charges_e": ["Al +0.58"], "dipole_D": 2.18, "symmetry_number": 2}, "CH3OH": {"spin": "singlet", "reacting_bonds": ["H–O 0.96 Å, order 0.98"], "dipole_D": 1.78, "symmetry_number": 1}, "Al(CH3O)(CH3)2": {"spin": "singlet", "reacting_bonds": ["Al–O 1.70 Å, order 1.14"], "charges_e": ["Al +0.62"], "dipole_D": 1.07, "symmetry_number": 1}, "HCl": {"spin": "singlet", "reacting_bonds": ["H–Cl 1.28 Å, order 0.99"], "dipole_D": 1.26, "symmetry_number": 1}}, "reaction_enthalpy_at_298_K_kJ_mol": {"ωB97M-V": 28.1, "PW6B95-D3(BJ)": 29.8, "PBE0-D3(BJ)": 33.5, "r²SCAN-D4": 28.7, "CCSD(T)": 26.6, "range": "6.9 kJ/mol, 24% of their mean size", "signs": "agree"}, "of_which_zero_point_kJ_mol": -10.1, "reaction_entropy_at_298_K_J_mol_K": -15.6, "ωB97M-V_reaction_free_energy_at_1_bar_kJ_mol": {"100 °C": 34.2, "200 °C": 36.0, "300 °C": 37.8, "400 °C": 39.5}, "paths": [{"whole_spin": "singlet", "tries": 64, "path": "The lowest found. A lower one may exist.", "stages": [{"no_barrier": "On the potential the free products can fall together into the reactants' complex with no barrier. ωB97X-D3(BJ) single points at 22 places on that approach, from +2 to -147 kJ/mol over those molecules in their lowest spins, show none over 4 kJ/mol, though one between two of them wouldn't show, and that functional and basis tend to bind more than ωB97M-V does."}], "lowest_complexes_found": [{"what": "the reactants' complex", "enthalpy_over_the_free_reactants_at_298_K_kJ_mol": {"ωB97M-V": -95.9, "PW6B95-D3(BJ)": -92.0, "PBE0-D3(BJ)": -92.3, "r²SCAN-D4": -96.8, "range": "4.8 kJ/mol, 5% of their mean size", "signs": "agree"}, "entropy_at_298_K_J_mol_K": -158.6, "parting": ["Al–Cl 2.16 Å, order 1.03", "H–O 0.97 Å, order 0.93"], "forming": ["Al–O 1.99 Å, order 0.47", "H–Cl 3.19 Å, order 0.00"], "charge_on_the_first_reactants_atoms_e": -0.29}]}], "rates": {"no_saddle": "The methods enter only by the reaction's free energy, so their agreement says nothing of the rate's error.", "°C": [100, 200, 300, 400], "log10_rate_constant_cm3_per_molecule_and_s": {"ωB97M-V": [-14.1, -13.3, -12.7, -12.3], "PW6B95-D3(BJ)": [-14.4, -13.5, -12.9, -12.4], "PBE0-D3(BJ)": [-14.9, -13.9, -13.2, -12.7], "r²SCAN-D4": [-14.2, -13.3, -12.8, -12.3], "CCSD(T)": [-13.9, -13.1, -12.6, -12.2], "range": [1.0, 0.8, 0.6, 0.5]}, "ωB97M-V_log10_chance_per_collision": [-4.8, -4.0, -3.5, -3.1], "ωB97M-V_limited_at_300_°C_by": "the products' parting, so this is only a ceiling, and the need to line up can make the real rate far lower"}, "run_times": ["search over shapes, conformers and spins, with the learned potential OrbMol-v2, 4 runs (2 to 14 atoms): 10 to 43 s each on 4 vCPUs (AMD EPYC).", "ωB97X-D3(BJ) relaxations and vibrations, and single points in four functionals, in PySCF, 3 runs (2 to 10 atoms): 8 to 141 s each on 4 vCPUs (AMD EPYC).", "ωB97X-D3(BJ) relaxations and vibrations, and single points in four functionals, in PySCF (14 atoms): 233 s on 8 vCPUs (AMD EPYC).", "search for a reaction's path, with the learned potential OrbMol-v2 (16 atoms): 330 s on 16 vCPUs (AMD EPYC).", "ωB97X-D3(BJ) single points along a path, in PySCF (16 atoms): 192 s on 8 vCPUs (AMD EPYC).", "ωB97X-D3(BJ) relaxation of a complex, its vibrations, and single points in four functionals, in PySCF (16 atoms): 533 s on 8 vCPUs (Intel Xeon).", "CCSD(T) in a triple-zeta basis, and MP2 in that and a quadruple-zeta one, in PySCF, 2 runs (10 to 14 atoms): 167 to 922 s each on 8 vCPUs (AMD EPYC).", "CCSD(T) in a triple-zeta basis, and MP2 in that and a quadruple-zeta one, in PySCF, 2 runs (2 to 6 atoms): 4 to 21 s each on 4 vCPUs (AMD EPYC)."]}